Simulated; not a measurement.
{"series": "Local modes of Sc_Hf–Si_Hf in monoclinic HfO₂, by charge", "what_changes": "the charge", "about": "These values are gathered from the members' own records, and the series may have further members that aren't given here. A pair of members is compared in the methods that have both. The methods disagree on it if two put it in opposite orders, each by more than any stated margin, and it's otherwise too close to tell if one is within that margin. Signs are counted likewise. A percentage is null where the mean size is within the margin. Agreement between methods doesn't show that they're right.", "quantities": [{"quantity": "the harmonic wavenumber of the highest local vibrational mode of the defect's light atoms and their neighbours, in cm⁻¹", "methods_and_checks": ["Plane-wave PAW DFT in VASP, by finite displacements, in cells of 64 to 224 sites. Each method relaxes the defect itself, on one fixed lattice. A mode counts as local only outside the host's phonon bands, so a defect with none may still vibrate faster than one whose mode lies in a gap between them. Another method's value is for the mode that is highest in r²SCAN, though it may not be that method's own highest. It's r²SCAN's value times their ratio, which may be from a smaller cell or fewer k-points. A small v is a vacancy. For modes of heavier atoms, r²SCAN passed a check against 45 measured lines in semiconductors, with none in an oxide. It found no mode for one. Its harmonic values of the rest were 2.0% off on average and 9% at worst, and its changes between defects in one host were 8% off, with the right sign in 269 of the 270 that were over 3%. HSE06 was about 2% off, and PBEsol and RPBE 3 to 4% too low."], "members": [{"member": "-2", "note": "In r²SCAN it lies 10% above the host's phonon bands. The light atom with the largest share is Si (16%), which is nearest to O at 1.65 Å and O at 1.67 Å.", "r²SCAN": 902.0, "HSE06": 907.0, "PBEsol": 857.0, "RPBE": 870.0}, {"member": "-1", "note": "In r²SCAN it lies 18% above the host's phonon bands. The light atom with the largest share is Si (18%), which is nearest to O at 1.63 Å and O at 1.67 Å.", "r²SCAN": 967.0, "HSE06": 966.0, "PBEsol": 935.0, "RPBE": 948.0}], "agreement": {"margin": 10.0, "all methods": {"on_each_member's_sign": {"agree": 2, "disagree": 0}, "on_each_pair's_order": {"agree": 1, "disagree": 0}}, "HSE06 against r²SCAN": {"on_each_member's_sign": {"agree": 2, "disagree": 0}, "on_each_pair's_order": {"agree": 1, "disagree": 0}, "mean_difference": 2.0, "mean_absolute_difference_as_percent_of_the_mean_size": 0.3, "mean_absolute_difference_in_changes_between_members_as_percent_of_their_mean_size": 9.2}, "PBEsol against r²SCAN": {"on_each_member's_sign": {"agree": 2, "disagree": 0}, "on_each_pair's_order": {"agree": 1, "disagree": 0}, "mean_difference": -38.5, "mean_absolute_difference_as_percent_of_the_mean_size": 4.1, "mean_absolute_difference_in_changes_between_members_as_percent_of_their_mean_size": 20.0}, "RPBE against r²SCAN": {"on_each_member's_sign": {"agree": 2, "disagree": 0}, "on_each_pair's_order": {"agree": 1, "disagree": 0}, "mean_difference": -25.5, "mean_absolute_difference_as_percent_of_the_mean_size": 2.7, "mean_absolute_difference_in_changes_between_members_as_percent_of_their_mean_size": 20.0}}}]}